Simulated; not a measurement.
{"film": "amorphous Sn–Zn oxide (Sn:Zn = 1:1)", "defect": "an oxygen vacancy", "series": "Oxygen vacancies in amorphous Sn–Zn oxide (Sn:Zn = 1:1), from site to site", "method": "Plane-wave PAW DFT in our DFT code, at the one k-point (¼, ¼, ¼) and at the film's own fixed lattice. r²SCAN found the structures, with the middle of a smooth cutoff at 330 eV in the searches and then at 540 eV. HSE06, DD-PBE0 and HISS are single points at those structures, at 510 eV. DD-PBE0 has 1/ε∞ = 0.263 of exact exchange, by the film's calculated ε∞, and HISS is a double range-separated hybrid. An even number of electrons was relaxed without spin, and then tested for a lower magnetic state in r²SCAN, but in the hybrids only at saddles with a narrow gap. \"HSE06, relaxed\" is no single point, but has each structure converged again in HSE06. At each charge DFT relaxed starting structures about the site, and for a full shell that stayed there a learned potential proposed more. The lowest form at the site was taken, which needn't be the lowest in the cell. Where hops were searched, it then settled, step by step, into any lower minimum that it reaches with its electrons kept, either over less than 0.2 eV or, if that minimum is no hop away, by a way no higher than its lowest hop. Values are for the settled form unless they say otherwise. A vacancy lies at that O site of the perfect film which is left over when all O are matched to those by the least movement, so it can move while trapped electrons stay on some of the same metals. An ionised one often settles at another site, and its main level then includes that move. Annealing, which wasn't done, would let an ionised one find lower sites and the glass close up further about it, and so raise its levels. Where no other start held two electrons, some moved metals or an O by 1 to 3 Å to make room for them, and how fast such a form arises is unknown. A hop moves an O or H by over 1.5 Å to another site, or changes what an H is bonded to. It keeps any trapped electrons at every minimum and saddle on its way, and in r²SCAN has a barrier back of at least 0.15 eV. Its barrier is r²SCAN's highest saddle over the start, with no zero-point energy or correction for images. Where it has several, those within 0.1 eV of that one were tested too, and some lower ones, as where its prefactor is large. Its rate adds the waiting time over any of them that lengthens the wait by a quarter or more in some method. An untested one may still be the slowest. A rate is along that one way, and counts no time in any minimum but the start. A hop's end may fall further. A single hop may be undone, so these aren't the activation energies of diffusion. Climbing-image nudged elastic bands (NEBs) ran towards the likeliest neighbouring minima. A saddle was sought at each hump, and any that converged was relaxed down both sides, until saddles, or NEBs with no hump, joined the two ends, or a few rounds had run. The lowest hops found are given, with each sort of end in turn. Rates are from harmonic transition-state theory with quantum modes and no thermal expansion, times Skodje and Truhlar's tunnelling factor for a parabolic barrier. A prefactor is one saddle's rate divided by exp(−barrier/kT), so it includes the zero-point energy, which the barrier leaves out. Every method's rate has r²SCAN's prefactor, in which any other mode within 15 cm⁻¹ of zero counts as 15. The modes are the whole cell's, at the lower cutoff. Structures and charges are r²SCAN's. A metal counts as bonded to O and to H within 2.6 and 2.35 Å for Sn and 2.5 and 2.25 Å for Zn. A bond to O is broken or made if it passes that by 0.15 Å on both sides. Coordinates are in Å from the O, the vacant site, the H or the middle of two H.", "film's_making": "The film is modelled by 6 cubic and periodic cells of 155 atoms, with no surface and no hydrogen of their own. They're fully oxidised (Sn at +4, Zn at +2), so no cation dopes them, and they have no carriers. A learned potential cooled each from a melt, at 30 K/ps from 1,900 to 700 K, at no pressure. Its cations began mixed at random, and cells so small can't show whether they would separate. r²SCAN relaxed the cells to zero pressure, though a cube keeps a shear stress, mostly of 1 to 2 GPa, and aged them: it put a vacancy (neutral, and +2) or a proton at each O, or a hydride beside each metal atom, relaxed, undid that and relaxed again, and kept forms that were over 0.04 eV lower with no O–O or metal–metal bond. A wider search can still find lower ones. A sputtered or ALD film isn't made so, and its structure may differ.", "known_errors": "A random sample of defects was repeated, across some tens of amorphous oxides of In or Sn with various other cations. At the same structures, 55 r²SCAN barriers differed in VASP by 0.04 eV (root mean square; 5% of their mean). Against the RPA at the same structures, 227 barriers differed by 14% of their mean in r²SCAN, 8% in HSE06, 7% in DD-PBE0 and 18% in HISS (root mean squares). On average r²SCAN's were 7% lower, and HISS's 7% higher. The following tests are of the same methods in amorphous In–Ga–Zn oxides, and not in this film. At 34 sites r²SCAN's search was repeated with twice the effort and another seed. Of their 50 lowest barriers, 37 stayed within 0.05 eV. The rest moved by a median of 24%, and three several-fold, mostly as the defect began in another form. At the full cutoff and with opposite finite differences, 12 hops' r²SCAN prefactors moved by 0.08 of a decade (root mean square; 20%), but the harmonic approximation itself wasn't tested. Converged again in cells eight times as large, in r²SCAN at the lower cutoff, 61 barriers moved by 0.10 eV (root mean square; 12% of their mean), and most where the defect rearranges the film widely. Nine more had saddles whose filled level lay over r²SCAN's conduction edge or within 0.3 eV of it, and at least four of those ionised. Even with their electrons kept at the defect, the nine fell by 25% on average (17% in HSE06 at those structures), and two by over 75%. ", "lab_check": "Nothing that this method gives for defects in this film has been checked against measurements. Against six measured amorphous oxides with Sn or Mg, HSE06's gaps were on average 31% too narrow, and HISS's and DD-PBE0's 12 and 15% off (root mean squares). What follows is of the same method in oxides of In, Ga and Zn alone. We found no measured barrier or rate that is known to be this defect's, so these values are unchecked. Models of films' anneals and transistors' drift that were built on like calculations have missed their tests against measurements.", "cell": {"atoms": "Sn31 Zn31 O93", "side_Å": 12.42, "film's_density_g/cm³": 6.2}, "site": "cell 4, site 140 (Sn2Zn), an O that was chosen at random, apart from its cell's others", "charges": [{"charge": "+2", "start": {"vacant_O_site_in_the_perfect_film": {"its_metals_(and_how_many_O_each_has)": "Sn at 1.94 Å (5 O), Sn at 2.08 Å (6 O), Zn at 2.18 Å (5 O)", "Bader_charge_e": -1.28, "electron's_potential_energy_over_the_mean_at_O_eV": 0.14}}, "search": "13 relaxations at neighbouring places, 23 NEBs and 21 saddles", "hops": [{"hop": "the vacancy moves", "saddles_on_the_way": 2, "film's_change": {"furthest_move": "O by 2.11 Å", "move_over_0.5_Å": "7 O, 3 Zn and 2 Sn", "bonds_broken": "4 Sn–O and 5 Zn–O", "bonds_made": "6 Sn–O and 6 Zn–O"}, "saddle": {"its_unstable_mode_moves_most": "O", "moving_O's_metals": "Zn at 1.94 Å (4 O), Sn at 2.04 Å (5 O), Sn at 2.53 Å (6 O)", "atoms_within_3.5_Å_of_the_moving_O_xyz": "O 0.00 0.00 0.00; Zn 1.55 0.87 -0.77; Sn -1.38 0.94 1.18; Sn 1.15 -1.15 1.93; Sn -1.22 -0.99 -2.08; O -0.67 -0.50 2.54; O 1.62 -2.49 0.29; O -2.32 2.03 -0.27; O 2.18 -0.38 -2.21; O 0.78 2.01 -2.36; O -0.07 -2.67 -1.81; O -3.03 -0.94 -0.99; O 3.05 -0.37 1.33; O -1.91 0.79 -2.67; O -2.96 -0.12 1.64", "imaginary_wavenumber_cm⁻¹": 134}, "end": {"metals_about_the_emptied_site": "Sn3"}, "end_over_the_start_eV": {"r²SCAN": -0.44, "HSE06": -0.34, "DD-PBE0": -0.31, "HISS": -0.1, "HSE06, relaxed": -0.34}, "barrier_eV": {"r²SCAN": 0.37, "HSE06": 0.5, "DD-PBE0": 0.52, "HISS": 0.75, "HSE06, relaxed": 0.48}, "barrier's_range_across_methods": {"eV": 0.38, "percent_of_their_mean": 72}, "zero-point_change_eV": -0.07, "rates": {"100 °C": {"prefactor_THz": 63.0, "log10_of_the_rate_per_second": {"r²SCAN": 8.8, "HSE06": 7.1, "DD-PBE0": 6.8, "HISS": 3.7, "HSE06, relaxed": 7.3}, "range_in_decades": 5.1}, "250 °C": {"prefactor_THz": 46.0, "log10_of_the_rate_per_second": {"r²SCAN": 10.1, "HSE06": 8.9, "DD-PBE0": 8.6, "HISS": 6.4, "HSE06, relaxed": 9.0}, "range_in_decades": 3.6}, "400 °C": {"prefactor_THz": 41.0, "log10_of_the_rate_per_second": {"r²SCAN": 10.8, "HSE06": 9.9, "DD-PBE0": 9.7, "HISS": 8.0, "HSE06, relaxed": 10.0}, "range_in_decades": 2.8}}}, {"hop": "the vacancy moves", "saddles_on_the_way": 1, "film's_change": {"furthest_move": "O by 1.80 Å", "move_over_0.5_Å": "4 O", "bonds_broken": "2 Sn–O and 2 Zn–O", "bonds_made": "1 Sn–O and 2 Zn–O"}, "saddle": {"its_unstable_mode_moves_most": "O", "moving_O's_metals": "Sn at 1.91 Å (5 O), Sn at 2.02 Å (6 O)", "atoms_within_3.5_Å_of_the_moving_O_xyz": "O 0.00 0.00 0.00; Sn -0.05 -0.44 -1.86; Sn -0.26 1.35 1.49; O 1.82 1.29 1.40; O -1.98 0.30 1.82; O -1.10 1.19 -2.35; O -1.33 2.58 0.12; O 1.02 -2.19 -1.66; O 0.24 -0.10 2.97; Zn 2.68 1.45 -0.30; O -0.89 -2.45 1.66; O 2.60 -1.86 0.60; Sn -2.62 1.57 -1.17; Sn 2.21 -0.46 2.37; Zn 0.92 -2.96 1.18; O -1.41 -1.78 -2.56", "imaginary_wavenumber_cm⁻¹": 72}, "end": {"metals_about_the_emptied_site": "Sn3"}, "end_over_the_start_eV": {"r²SCAN": -0.19, "HSE06": -0.07, "DD-PBE0": -0.04, "HISS": 0.18, "HSE06, relaxed": -0.07}, "barrier_eV": {"r²SCAN": 0.57, "HSE06": 0.59, "DD-PBE0": 0.59, "HISS": 0.62, "HSE06, relaxed": 0.59}, "barrier's_range_across_methods": {"eV": 0.05, "percent_of_their_mean": 8}, "zero-point_change_eV": -0.02, "rates": {"100 °C": {"prefactor_THz": 14.0, "log10_of_the_rate_per_second": {"r²SCAN": 5.4, "HSE06": 5.2, "DD-PBE0": 5.1, "HISS": 4.8, "HSE06, relaxed": 5.2}, "range_in_decades": 0.7}, "250 °C": {"prefactor_THz": 13.0, "log10_of_the_rate_per_second": {"r²SCAN": 7.6, "HSE06": 7.4, "DD-PBE0": 7.4, "HISS": 7.1, "HSE06, relaxed": 7.5}, "range_in_decades": 0.5}, "400 °C": {"prefactor_THz": 13.0, "log10_of_the_rate_per_second": {"r²SCAN": 8.8, "HSE06": 8.7, "DD-PBE0": 8.7, "HISS": 8.5, "HSE06, relaxed": 8.7}, "range_in_decades": 0.4}}}, {"hop": "the vacancy moves", "saddles_on_the_way": 3, "film's_change": {"furthest_move": "O by 3.21 Å", "move_over_0.5_Å": "5 O and 3 Zn", "bonds_broken": "4 Sn–O and 4 Zn–O", "bonds_made": "5 Sn–O and 4 Zn–O"}, "saddle": {"its_unstable_mode_moves_most": "O", "moving_O's_metals": "Zn at 1.89 Å (4 O), Sn at 1.95 Å (5 O)", "atoms_within_3.5_Å_of_the_moving_O_xyz": "O 0.00 0.00 0.00; Zn 0.84 1.67 0.28; Sn -1.43 -0.43 -1.25; O -0.48 -2.31 -1.10; O 0.11 1.57 2.11; O 1.27 -2.06 1.06; Sn 1.52 -2.10 -0.99; O -0.24 0.03 -2.79; Sn 0.62 -0.29 2.90; O 0.34 2.61 -1.55; O -2.54 1.14 -1.79; Sn -1.87 1.68 2.29; Zn -0.49 -2.94 1.66; O 2.59 0.20 2.28", "imaginary_wavenumber_cm⁻¹": 135}, "end": {"metals_about_the_emptied_site": "Sn3Zn"}, "end_over_the_start_eV": {"r²SCAN": 1.01, "HSE06": 1.06, "DD-PBE0": 1.08, "HISS": 1.24, "HSE06, relaxed": 1.05}, "barrier_eV": {"r²SCAN": 1.73, "HSE06": 1.79, "DD-PBE0": 1.8, "HISS": 1.93, "HSE06, relaxed": 1.76}, "barrier's_range_across_methods": {"eV": 0.2, "percent_of_their_mean": 11}, "zero-point_change_eV": -0.02, "rates": {"100 °C": {"prefactor_THz": 43.0, "log10_of_the_rate_per_second": {"r²SCAN": -9.7, "HSE06": -10.5, "DD-PBE0": -10.7, "HISS": -12.4, "HSE06, relaxed": -10.2}, "range_in_decades": 2.7}, "250 °C": {"prefactor_THz": 41.0, "log10_of_the_rate_per_second": {"r²SCAN": -3.0, "HSE06": -3.6, "DD-PBE0": -3.7, "HISS": -5.0, "HSE06, relaxed": -3.4}, "range_in_decades": 1.9}, "400 °C": {"prefactor_THz": 41.0, "log10_of_the_rate_per_second": {"r²SCAN": 0.7, "HSE06": 0.2, "DD-PBE0": 0.1, "HISS": -0.8, "HSE06, relaxed": 0.4}, "range_in_decades": 1.5}}}]}, {"charge": "0", "start": {"vacant_O_site_in_the_perfect_film": {"its_metals_(and_how_many_O_each_has)": "Sn at 1.94 Å (5 O), Sn at 2.08 Å (6 O), Zn at 2.18 Å (5 O)", "Bader_charge_e": -1.28, "electron's_potential_energy_over_the_mean_at_O_eV": 0.14}, "trapped_electrons": {"of_the_highest_filled_level": "Sn with 4 O has 34% (and gains 1.00 e)"}}, "search": "14 relaxations at neighbouring places, 26 NEBs and 27 saddles", "ionising": "It can give electrons to the conduction band. In r²SCAN the lowest such way found has its top 0.74 eV over the start. That is only an upper bound, and has no rate, since the band lies well over its true edge at this k-point. That way is lower than any hop that was found at this charge, so in r²SCAN it would probably ionise first.", "hops": [{"hop": "the vacancy moves", "saddles_on_the_way": 3, "at_the_highest": "a rearrangement on the way", "film's_change": {"furthest_move": "O by 3.30 Å", "move_over_0.5_Å": "8 O, 3 Zn and 2 Sn", "bonds_broken": "5 Sn–O and 3 Zn–O", "bonds_made": "4 Sn–O and 3 Zn–O"}, "saddle": {"its_unstable_mode_moves_most": "O", "moving_O's_metals": "Zn at 1.94 Å (4 O), Sn at 2.09 Å (6 O), Sn at 2.25 Å (5 O), Sn at 2.45 Å (6 O)", "atoms_within_3.5_Å_of_the_moving_O_xyz": "O 0.00 0.00 0.00; Zn 0.28 1.47 1.23; Sn 0.62 -2.00 0.02; Sn -2.20 -0.37 -0.32; Sn 0.25 1.42 -1.98; O -1.45 0.16 -2.10; O -1.42 -2.27 0.04; O -0.56 2.57 -0.50; O 2.54 -1.19 -0.03; O -1.07 0.90 2.50; O 0.23 -1.91 2.22; O 0.64 -2.00 -2.11; Sn 2.93 0.63 -1.04", "imaginary_wavenumber_cm⁻¹": 208}, "end": {"trapped_electrons": {"of_the_highest_filled_level": "Sn with 4 O has 8% (and gains 0.60 e), Sn with 4 O has 8% (and gains 0.59 e)", "closest_of_those_metals": "Sn–Sn at 2.69 Å, against 3.11 in the perfect film"}, "metals_about_the_emptied_site": "Sn3Zn"}, "end_over_the_start_eV": {"r²SCAN": 0.86, "HSE06": 0.72, "DD-PBE0": 0.7, "HISS": 0.5, "HSE06, relaxed": 0.72}, "barrier_eV": {"r²SCAN": 1.55, "HSE06": 1.72, "DD-PBE0": 1.79, "HISS": 1.95, "HSE06, relaxed": 1.75}, "barrier's_range_across_methods": {"eV": 0.4, "percent_of_their_mean": 23}, "zero-point_change_eV": -0.01, "other_saddles_that_slow_it": [{"over_r²SCAN's_highest_eV": {"r²SCAN": -0.05, "HSE06": -0.35, "DD-PBE0": -0.43, "HISS": -0.8}, "imaginary_wavenumber_cm⁻¹": 126, "zero-point_change_eV": 0.09, "prefactor_THz": {"100 °C": 0.032, "250 °C": 0.048, "400 °C": 0.058}}], "rates": {"100 °C": {"prefactor_THz": 7.4, "log10_of_the_rate_per_second": {"DD-PBE0": -11.3, "HISS": -13.5}, "range_in_decades": 2.2}, "250 °C": {"prefactor_THz": 7.4, "log10_of_the_rate_per_second": {"DD-PBE0": -4.4, "HISS": -5.9}, "range_in_decades": 1.5}, "400 °C": {"prefactor_THz": 7.4, "log10_of_the_rate_per_second": {"DD-PBE0": -0.6, "HISS": -1.7}, "range_in_decades": 1.2}}, "notes": ["At the saddle, in r²SCAN, HSE06 and relaxed HSE06, the highest filled level lies over the conduction edge or within 0.3 eV of it, so in a larger cell the band may take its electrons.", "At the saddle, in HSE06, DD-PBE0 and HISS, two electrons are unpaired, though the structure was found without spin.", "Its rates count the other saddle given too, while the barrier and the prefactor beside them are those of r²SCAN's highest alone. A height over it is from single points at both saddles, as the search left them, with spin tested only at a narrow gap."]}], "notes": ["The search went on past any minimum in which its electrons stayed on the same two metals, or in the same lone pair of a Sn, Sb or Ge, and counted that as its own site."]}], "note_on_the_runs": "A run of rough relaxations has up to four, with the time of all and the steps of the longest.", "run_times": ["rough r²SCAN relaxations of a search, in our DFT code, 8 runs (154 atoms): 145 to 1,349 s each on 4 vCPUs (AMD EPYC, Intel Xeon).", "rough r²SCAN bands, with their saddles and descents, in our DFT code, 49 runs (154 atoms): 124 to 5,201 s each on 4 vCPUs (AMD EPYC, Intel Xeon).", "r²SCAN saddle search and single point, in our DFT code, 5 runs (154 atoms): 258 to 1,219 s each on 8 vCPUs (AMD EPYC, Intel Xeon).", "single points in HSE06, DD-PBE0, HISS, with the search for lower states, in our DFT code, 8 runs (154 atoms): 35 to 180 s each on one H100.", "HSE06 saddle search and single point, in our DFT code, 4 runs (154 atoms): 27 to 30 s each on one H100.", "r²SCAN relaxation and single point, in our DFT code, 4 runs (154 atoms): 374 to 667 s each on 8 vCPUs (Intel Xeon).", "HSE06 relaxation and single point, in our DFT code, 4 runs (154 atoms): 20 to 24 s each on one H100.", "the whole cell's rough r²SCAN force constants, by finite differences, in our DFT code, 7 runs (154 atoms): 150 to 196 s each on one H100.", "single points in r²SCAN, HSE06, DD-PBE0, HISS, with the search for lower states, in our DFT code, 3 runs (154 atoms): 45 to 177 s each on one H100."]}